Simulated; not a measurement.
{"formula": "Ni8N", "space_group": "Fm-3m", "property": "magnetocrystalline anisotropy and orbital moments", "method": {"name": "r²SCAN with spin–orbit coupling, by second variation with a local stand-in for r²SCAN's exchange–correlation kernel in the spins' response", "program": "dft", "known_error": "We haven't tested its orbital moments against measurements."}, "notes": ["Orbital moments are means over a site's atoms, within atomic spheres, in second variation, and positive where parallel to the atom's spin.", "The finest k-mesh has 432 points, with 62 empty bands and a smearing of 0.1 eV.", "An element's sites are numbered as they come in the structure.", "The remaining notes are on the crystal's structure and ground state.", "r²SCAN can give a metal moments that are too large, or that the real one lacks, and can choose the wrong order."], "values": {"anisotropy_constant_MJ_per_m3": null, "spin_magnetisation_T": 0.46, "orbital_moments_μB": {"spins along a": {"Ni1": 0.068, "Ni2": 0.021, "N": 0.002}}}, "structure": {"cell": {"a": 7.147}, "sites": [["Ni", "8c", 0.25, 0.25, 0.25], ["Ni", "24e", 0.2576, 0, 0], ["N", "4a", 0, 0, 0]], "relaxed_in": "r²SCAN", "starting_structure": "a guess, made by putting other elements into another crystal's structure, and relaxing or resizing it with learned potentials"}, "ground_state": {"method": "r²SCAN", "program": "dft", "energy_above_hull_meV_per_atom": 79, "magnetic_order": "ferromagnetic"}, "notes_on_the_results": {"notes": ["Spin–orbit coupling is added to the collinear state by second variation. In r²SCAN the spin moments within atomic spheres are Ni1 0.85, Ni2 0.36 μB.", "The crystal and its order are cubic, so to second order in the coupling no direction is favoured. The fourth-order constant that is left isn't calculated. In a metal it is usually some hundredths of a MJ/m³, but can be much more where an atom has a large orbital moment.", "The remaining notes are on the crystal's structure and ground state.", "The crystal's relaxation began in space group I4/mmm with 9 atoms in the primitive cell, and ended within 0.03 Å of the higher symmetry of space group Fm-3m."]}, "run_times": {"this_property": ["r²SCAN single point with force-theorem magnetic anisotropy (9 atoms, 432 k-points, spin-polarised): 92 s on 4 vCPUs (AMD EPYC)."]}}